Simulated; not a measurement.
{"material": "R-3c TeO₃(10-11) on P2/c NiWO₄(010)", "family": "junctions of semiconductors and insulators", "design": {"substrate": "NiWO4", "film": "TeO3", "fit": 1}, "method": "One abrupt interface between two stoichiometric slabs in vacuum, at 0 K, with the film strained to the substrate. Indices are on the axes of each space group's standard setting. Each crystal was relaxed beforehand in r²SCAN+rVV10 in VASP. The learned potential PET-MAD ranked its faces and endings, and with D3 chose the arrangement, and but for magnetic metals and some other magnets set the film's thinning and inner displacements and each slab's far face, which DFT holds as they are. r²SCAN+rVV10 in our DFT code (PAW, 480 eV, dipole correction) relaxed up to 6 Å on each side of the interface, and the same atoms of each slab alone, for up to three pairs of endings. The values are those of the pair with the highest work of separation less the cost of its two cuts, which is the potential's less what the bare slabs gain in DFT. A further search with PET-MAD and D3 then tried the film's other turns and mirror images, with the endings that had ranked first. The best placing of each was relaxed in the same way. They're ranked against single points of the first search's leading pair on that build, whose relaxed bare substrate they use where they share it. Another orientation is ranked by its joined cell's energy, as far as that holds with and without the change in the bare film's. A lead of under 0.05 J/m² counts as a tie, or under 0.2 where a cell has rearranged. Band edges are those of the unstrained bulk crystals in HSE06, plus any spin–orbit shift, lined up by the atoms' potentials in each slab's middle, and followed to the interface along any field there. The spin–orbit shifts of TeO₃ are from r²SCAN in VASP.", "check_against_measurements": {"summary": "The valence offsets were compared with published measurements on 103 pairs, whatever face was measured, and the conduction offsets on 40, many of them derived from measured gaps. They were 0.91 and 0.93 eV off (root mean square). Half of the valence offsets were within 0.38 eV, but 19 missed by over 1 eV, and the worst by 3.9 eV. Sorted afterwards, those with a face that is said to be made neutral by a partly filled plane, or with a warning of a field, did no better than predicting no change, and those with a gap of over 6 eV were about 1.2 eV off. The work and the dipole are unchecked. About a fifth of the library was added after this comparison: most of its magnets, ordered alloys and semimetals, every crystal of over 24 atoms, and those with Pr, Nd or a noble gas.", "properties": {"valence offset": {"bar": "missed, with a mean error in a change of 0.92 eV, against a bar of 0.35 and 1.76 for predicting no change", "least_change_taken_as_resolved": "0.95 eV"}, "conduction offset": {"bar": "missed, with a mean error in a change of 0.70 eV, against a bar of 0.35 and 1.42 for predicting no change", "least_change_taken_as_resolved": "0.95 eV"}}}, "known_limit": "Our DFT code often warns that a k-mesh, which is shifted off Γ, lacks the crystal's symmetry. For 107 bulk crystals with that warning, the HSE06 gaps were within 0.1 eV of VASP's. Its effect on the slabs is untested.", "warnings": ["HSE06 can miss a magnet's gap by over 1 eV. It makes those of iron(III)'s and chromium(III)'s oxides too wide, and those of manganese(II)'s compounds too narrow.", "Nothing tests how far the two crystals would react in time, or whether this interface could be grown. Other faces, endings or oxygen contents can give very different values."], "caution": "Some of these results are doubtful; see the notes after them.", "substrate": {"formula": "NiWO4", "space_group": "P2/c", "lattice_lengths_A": [4.557, 5.634, 4.89], "face": "(010)", "cells_in_the_ending": 1, "outer_planes_before_relaxing": "Ni₂O₄, W₂ at 1.1 Å, O₄ at 1.5 Å, O₄ at 2.7 Å", "on_the_relaxed_bare_face": "each element's outermost atom lies at a depth of 0.0 Å for O, 0.4 Å for Ni and 1.1 Å for W", "hse06_gap_eV": 3.84, "r2scan_rvv10_gap_without_spin_orbit_coupling_eV": 2.18, "spin_orbit_coupling_included": false, "bare_ionisation_energy_eV": 7.46, "bare_electron_affinity_eV": 3.62}, "film": {"formula": "TeO3", "space_group": "R-3c", "lattice_lengths_A": [4.883, 4.883, 13.041], "face": "(10-11)", "cells_in_the_ending": 2, "outer_planes_before_relaxing": "O, O₂ at 0.6 Å, Te₂ at 1.0 Å, O₂ at 1.4 Å", "on_the_relaxed_bare_face": "each element's outermost atom lies at a depth of 0.0 Å for O and 1.3 Å for Te", "note": "The lattice lengths are the unstrained crystal's, and the bare levels the strained film's.", "hse06_gap_eV": 3.14, "r2scan_rvv10_gap_without_spin_orbit_coupling_eV": 2.13, "spin_orbit_coupling_included": true, "bare_ionisation_energy_eV": 10.87, "bare_electron_affinity_eV": 7.72}, "fit": "2 cells of TeO₃(10-11) on 1 of NiWO₄(010), with [1-210] along [001], in 44.6 Å² and 168 atoms; the film is strained by +0.2% and −0.4% in the plane and +0.2% along its normal", "values": {"valence_offset_eV": -1.32, "conduction_offset_eV": -2.01, "work_of_separation_J_per_m2": 1.37, "shortest_distance_across_A": 1.88, "interface_dipole_eV": null, "alignment": "staggered (type II), with the lower conduction edge in TeO₃ and the higher valence edge in NiWO₄"}, "standard_errors": {"valence_offset_eV": 0.06, "conduction_offset_eV": 0.06, "interface_dipole_eV": null}, "definitions": {"valence_offset_eV": "The film's valence edge less the substrate's.", "conduction_offset_eV": "The film's conduction edge less the substrate's.", "work_of_separation_J_per_m2": "The energy to part the interface into two relaxed slabs, with the film still strained.", "shortest_distance_across_A": "The shortest distance between an atom of the substrate and one of the film.", "interface_dipole_eV": "How far joining raises the film's levels against the substrate's, from where a common vacuum level puts them.", "standard_errors": "Rough allowances for tied endings, a field in a slab, charge in r²SCAN's bands or a semimetal's gap on the k-mesh. They aren't statistical, and leave out the method's own error."}, "search": ["the learned potential PET-MAD, with D3's dispersion, relaxed 32 placings in its first search and 32 more in its further one, and has a work of separation of 1.22 J/m² for the reported placing", "NiWO₄ ends, before relaxing and in one cell of its face, in Ni₂O₄, W₂ at 1.1 Å, O₄ at 1.5 Å, O₄ at 2.7 Å", "TeO₃(10-11) is made neutral by a partly filled outer plane, and ends, before relaxing and in 2 cells of its face, in O, O₂ at 0.6 Å, Te₂ at 1.0 Å, O₂ at 1.4 Å", "the potential has no spin, and was given Mg in place of Ni"], "other_endings": ["in the same functional, on the earlier build, with the film mirrored or reversed, which ranks 0.32 J/m² behind: valence offset −1.48 eV, conduction offset −2.18 eV, dipole +1.93 eV and work of separation 1.04 J/m², with O–Ni nearest across (its joined cell's furthest atom, of O, moved 1.53 Å; less sure, for a field in a slab, next to no gap in the joined cell, states deep in a bare slab's gap, a rearranged joined cell and a rearranged bare slab)"], "bonding": "shortest distance across 1.88 Å (O–Ni, the film's atom first); contacts within 1.17 times their covalent radii and 0.7 Å of both atoms' shortest: O–Ni 6.7 per nm² at 1.88–2.03 Å, Te–O 2.2 per nm² at 2.02 Å", "magnetism": ["bulk NiWO₄ is antiferromagnetic, with 1.6 µB on Ni, which came lowest from 7 collinear starts in VASP's r²SCAN before it was relaxed, by 11 meV for each magnetic atom; longer and non-collinear orders weren't tried, and the real crystal's may differ", "in our DFT code, by Hirshfeld's partition and not in VASP's spheres, its magnetic atoms nearest the interface have 1.6 µB on Ni, against 1.7 µB on Ni at the bare face; inside the slab they have 1.6 to 1.7 µB on Ni", "NiWO₄'s cells are counted as magnetic ones, and its slab's moments needn't cancel", "NiWO₄'s edges leave out spin–orbit coupling", "with spins started as in the bulk, the joined cell has 0.8 µB, and its parts 0.0"], "moments_of_the_structures_atoms_bohr_magnetons": [-0.03, 0.03, 0.03, -0.03, 1.7, -1.7, -0.0, 0.0, -0.05, 0.05, 0.05, -0.05, 0.02, -0.02, -0.02, 0.02, 0.0, 0.0, 1.67, -1.67, 0.06, -0.06, -0.06, 0.06, -0.06, 0.06, 0.06, -0.06, 1.66, -1.66, 0.0, 0.0, -0.02, 0.02, 0.02, -0.02, 0.02, -0.02, -0.02, 0.02, -0.0, -0.0, 1.64, -1.64, 0.06, -0.06, -0.06, 0.06, -0.06, 0.06, 0.06, -0.06, 1.64, -1.64, 0.0, 0.0, -0.02, 0.02, 0.02, -0.02, 0.02, -0.02, -0.02, 0.02, 0.0, 0.0, 1.65, -1.65, 0.06, -0.06, -0.06, 0.06, -0.07, 0.07, 0.05, -0.05, 1.65, -1.66, 0.0, 0.01, -0.02, 0.02, 0.02, -0.02, 0.02, -0.05, -0.02, 0.02, -0.01, -0.03, 1.65, -1.63, 0.05, -0.05, -0.02, 0.01, 0.29, -0.02, 0.43, -0.01, 0.0, -0.01, 0.0, 0.0, 0.0, -0.0, 0.0, 0.0, -0.0, 0.0, 0.0, 0.0, 0.0, 0.0, 0.0, 0.0, 0.0, 0.0, 0.0, 0.0, 0.0, 0.0, 0.0, 0.0, 0.0, 0.0, 0.0, 0.0, 0.0, 0.0, 0.0, 0.0, 0.0, 0.0, 0.0, 0.0, 0.0, 0.0, 0.0, 0.0, 0.0, 0.0, -0.0, 0.0, 0.0, 0.0, 0.0, -0.0, -0.0, 0.0, 0.0, -0.0, -0.0, -0.0, -0.0, -0.0, -0.0, 0.02, 0.02, -0.0, 0.0, 0.0, -0.01, 0.01, 0.01, 0.05, -0.06, 0.04], "structure": {"cell_A": [[4.89, 0.0, 0.0], [-0.04, 9.114, 0.0], [0.0, 0.0, 56.0]], "symbols": "O O O O Ni Ni W W O O O O O O O O W W Ni Ni O O O O O O O O Ni Ni W W O O O O O O O O W W Ni Ni O O O O O O O O Ni Ni W W O O O O O O O O W W Ni Ni O O O O O O O O Ni Ni W W O O O O O O O O W W Ni Ni O O O O O O O Te Te O O O O O O Te Te O O O O O O Te Te O O O O O O Te Te O O O O O O Te Te O O O O O O Te Te O O O O O O Te Te O O O O O O Te Te O O O O O O Te Te O O O", "substrate_atoms": 96, "positions_from_the_learned_potential_A": [[4.53, 5.73, 7.36], [2.75, 7.94, 7.35], [4.55, 1.18, 7.36], [2.77, 3.38, 7.35], [1.18, 9.11, 7.86], [1.2, 4.56, 7.86], [3.64, 6.83, 8.44], [3.66, 2.28, 8.44], [2.14, 5.81, 8.96], [0.24, 7.86, 8.96], [2.16, 1.26, 8.96], [0.26, 3.3, 8.96], [2.7, 7.86, 10.14], [4.57, 5.82, 10.14], [2.72, 3.3, 10.14], [4.59, 1.26, 10.14], [1.19, 6.84, 10.61], [1.21, 2.28, 10.61], [3.63, 9.11, 11.46], [3.65, 4.55, 11.46], [0.43, 8.0, 11.73], [1.95, 5.67, 11.73], [0.45, 3.45, 11.73], [1.97, 1.11, 11.73], [4.4, 5.65, 13.14], [2.87, 8.02, 13.14], [4.42, 1.09, 13.14], [2.89, 3.46, 13.14], [1.18, 9.11, 13.34], [1.2, 4.56, 13.34], [3.64, 6.84, 14.27], [3.66, 2.28, 14.27], [2.07, 5.82, 14.67], [0.31, 7.85, 14.67], [2.09, 1.26, 14.67], [0.33, 3.29, 14.67], [2.76, 7.85, 15.89], [4.52, 5.82, 15.89], [2.78, 3.29, 15.89], [4.54, 1.26, 15.89], [1.19, 6.84, 16.29], [1.21, 2.28, 16.29], [3.67, 0.0, 17.21], [3.65, 4.56, 17.21], [0.43, 8.02, 17.42], [1.96, 5.65, 17.42], [0.45, 3.46, 17.42], [1.98, 1.09, 17.42], [4.4, 5.65, 18.78], [2.87, 8.02, 18.78], [4.42, 1.09, 18.78], [2.89, 3.46, 18.78], [1.18, 9.11, 18.98], [1.2, 4.56, 18.98], [3.64, 6.84, 19.9], [3.66, 2.28, 19.9], [2.07, 5.82, 20.3], [0.31, 7.85, 20.3], [2.09, 1.26, 20.3], [0.33, 3.29, 20.3], [2.76, 7.85, 21.52], [4.52, 5.82, 21.52], [2.78, 3.29, 21.52], [4.54, 1.26, 21.52], [1.19, 6.84, 21.93], [1.21, 2.28, 21.93], [3.67, 0.0, 22.85], [3.65, 4.56, 22.85], [0.43, 8.02, 23.05], [1.96, 5.65, 23.05], [0.45, 3.46, 23.05], [1.98, 1.09, 23.05], [4.38, 5.67, 24.4], [2.9, 8.04, 24.44], [4.42, 1.12, 24.49], [2.89, 3.41, 24.52], [1.21, 9.1, 24.74], [1.18, 4.58, 24.77], [3.66, 6.84, 25.57], [3.63, 2.24, 25.64], [2.14, 5.83, 25.98], [0.31, 7.87, 25.96], [2.11, 1.24, 26.11], [0.28, 3.28, 26.09], [2.75, 7.88, 27.23], [4.59, 5.83, 27.09], [2.71, 3.27, 27.29], [4.56, 1.24, 27.31], [1.21, 6.89, 27.68], [1.14, 2.32, 27.74], [3.61, 9.1, 28.77], [3.62, 4.68, 28.36], [0.4, 8.04, 28.71], [1.92, 5.65, 28.71], [0.31, 3.42, 28.81], [1.92, 1.39, 29.2], [1.28, 3.96, 48.5], [1.95, 6.61, 48.65], [0.63, 2.87, 48.14], [1.08, 5.74, 47.35], [3.53, 1.33, 47.3], [4.23, 4.95, 46.96], [1.98, 0.27, 47.01], [0.34, 7.35, 46.47], [2.79, 2.83, 46.41], [1.93, 5.24, 45.71], [4.46, 0.71, 45.79], [1.08, 8.73, 45.34], [3.53, 4.24, 45.28], [2.69, 7.76, 44.96], [0.23, 3.23, 44.94], [4.27, 5.71, 44.33], [1.81, 1.13, 44.38], [0.2, 8.15, 43.76], [2.66, 3.58, 43.73], [3.5, 7.14, 43.28], [1.07, 2.57, 43.29], [1.93, 6.14, 42.89], [4.38, 1.56, 42.9], [2.8, 8.6, 42.28], [0.37, 4.04, 42.28], [4.38, 6.51, 41.72], [1.95, 1.95, 41.72], [3.52, 0.95, 41.27], [1.05, 5.51, 41.27], [0.15, 9.07, 40.82], [2.62, 4.52, 40.82], [1.73, 6.98, 40.26], [4.2, 2.42, 40.26], [2.64, 0.33, 39.7], [0.18, 4.88, 39.7], [1.04, 8.44, 39.25], [3.5, 3.88, 39.25], [4.37, 7.44, 38.81], [1.94, 2.88, 38.81], [0.39, 0.79, 38.24], [2.81, 5.34, 38.24], [1.93, 7.81, 37.69], [4.39, 3.25, 37.69], [1.07, 2.25, 37.24], [3.49, 6.81, 37.24], [2.63, 1.26, 36.79], [0.17, 5.82, 36.79], [4.17, 8.28, 36.23], [1.75, 3.72, 36.23], [0.21, 1.65, 35.61], [2.6, 6.18, 35.62], [3.53, 0.64, 35.21], [1.02, 5.17, 35.21], [1.91, 8.74, 34.81], [4.33, 4.15, 34.76], [2.76, 2.07, 34.14], [0.3, 6.64, 34.18], [4.4, 0.01, 33.59], [1.83, 4.52, 33.58], [3.44, 3.57, 33.15], [1.07, 8.1, 33.22], [0.11, 2.58, 32.59], [2.62, 7.05, 32.78], [1.85, 0.47, 32.17], [4.08, 5.03, 32.16], [2.46, 3.04, 31.38], [0.28, 7.54, 31.59], [1.04, 1.78, 31.09], [3.57, 6.66, 31.12], [4.4, 1.13, 30.37], [4.35, 5.67, 29.82], [2.74, 7.98, 30.18]], "relaxed_positions_A": [[4.53, 5.73, 7.36], [2.75, 7.94, 7.35], [4.55, 1.18, 7.36], [2.77, 3.38, 7.35], [1.18, 9.11, 7.86], [1.2, 4.56, 7.86], [3.64, 6.83, 8.44], [3.66, 2.28, 8.44], [2.14, 5.81, 8.96], [0.24, 7.86, 8.96], [2.16, 1.26, 8.96], [0.26, 3.3, 8.96], [2.7, 7.86, 10.14], [4.57, 5.82, 10.14], [2.72, 3.3, 10.14], [4.59, 1.26, 10.14], [1.19, 6.84, 10.61], [1.21, 2.28, 10.61], [3.63, 9.11, 11.46], [3.65, 4.55, 11.46], [0.43, 8.0, 11.73], [1.95, 5.67, 11.73], [0.45, 3.45, 11.73], [1.97, 1.11, 11.73], [4.4, 5.65, 13.14], [2.87, 8.02, 13.14], [4.42, 1.09, 13.14], [2.89, 3.46, 13.14], [1.18, 9.11, 13.34], [1.2, 4.56, 13.34], [3.64, 6.84, 14.27], [3.66, 2.28, 14.27], [2.07, 5.82, 14.67], [0.31, 7.85, 14.67], [2.09, 1.26, 14.67], [0.33, 3.29, 14.67], [2.76, 7.85, 15.89], [4.52, 5.82, 15.89], [2.78, 3.29, 15.89], [4.54, 1.26, 15.89], [1.19, 6.84, 16.29], [1.21, 2.28, 16.29], [3.67, 0.0, 17.21], [3.65, 4.56, 17.21], [0.43, 8.02, 17.42], [1.96, 5.65, 17.42], [0.45, 3.46, 17.42], [1.98, 1.09, 17.42], [4.4, 5.65, 18.78], [2.87, 8.02, 18.78], [4.42, 1.09, 18.78], [2.89, 3.46, 18.78], [1.18, 9.11, 18.98], [1.2, 4.56, 18.98], [3.64, 6.84, 19.9], [3.66, 2.28, 19.9], [2.07, 5.82, 20.3], [0.31, 7.85, 20.3], [2.09, 1.26, 20.3], [0.33, 3.29, 20.3], [2.76, 7.85, 21.52], [4.52, 5.82, 21.52], [2.78, 3.29, 21.52], [4.54, 1.26, 21.52], [1.19, 6.84, 21.93], [1.21, 2.28, 21.93], [3.67, 0.0, 22.85], [3.65, 4.56, 22.85], [0.43, 8.02, 23.05], [1.96, 5.65, 23.05], [0.45, 3.46, 23.05], [1.98, 1.09, 23.05], [4.4, 5.65, 24.39], [2.88, 8.04, 24.42], [4.43, 1.11, 24.47], [2.88, 3.42, 24.51], [1.2, 9.1, 24.64], [1.2, 4.58, 24.64], [3.66, 6.84, 25.55], [3.62, 2.22, 25.61], [2.1, 5.84, 25.94], [0.33, 7.86, 25.92], [2.1, 1.23, 26.08], [0.32, 3.29, 26.04], [2.78, 7.89, 27.2], [4.55, 5.83, 27.09], [2.73, 3.3, 27.26], [4.53, 1.26, 27.28], [1.22, 6.9, 27.62], [1.12, 2.39, 27.63], [3.67, 9.12, 28.73], [3.61, 4.68, 28.38], [0.39, 8.06, 28.64], [1.96, 5.67, 28.68], [0.29, 3.46, 28.75], [1.9, 1.42, 29.17], [1.27, 3.94, 48.4], [1.94, 6.6, 48.55], [0.61, 2.85, 48.04], [1.06, 5.73, 47.25], [3.52, 1.32, 47.21], [4.21, 4.94, 46.87], [1.97, 0.26, 46.91], [0.33, 7.33, 46.37], [2.77, 2.81, 46.32], [1.91, 5.23, 45.61], [4.44, 0.7, 45.69], [1.07, 8.71, 45.25], [3.52, 4.23, 45.19], [2.67, 7.75, 44.86], [0.21, 3.22, 44.85], [4.26, 5.7, 44.23], [1.8, 1.12, 44.29], [0.18, 8.14, 43.66], [2.65, 3.56, 43.64], [3.49, 7.13, 43.19], [1.05, 2.56, 43.19], [1.91, 6.12, 42.8], [4.37, 1.55, 42.81], [2.78, 8.59, 42.18], [0.36, 4.03, 42.18], [4.36, 6.49, 41.62], [1.94, 1.94, 41.62], [3.5, 0.94, 41.17], [1.04, 5.5, 41.17], [0.14, 9.06, 40.73], [2.61, 4.5, 40.73], [1.72, 6.97, 40.17], [4.18, 2.41, 40.17], [2.63, 0.31, 39.6], [0.16, 4.87, 39.6], [1.03, 8.43, 39.16], [3.49, 3.87, 39.16], [4.36, 7.43, 38.72], [1.93, 2.87, 38.72], [0.37, 0.77, 38.15], [2.8, 5.33, 38.15], [1.91, 7.79, 37.59], [4.38, 3.24, 37.59], [1.05, 2.24, 37.14], [3.48, 6.8, 37.14], [2.62, 1.25, 36.69], [0.15, 5.8, 36.69], [4.16, 8.27, 36.14], [1.73, 3.71, 36.14], [0.19, 1.62, 35.55], [2.59, 6.16, 35.56], [3.52, 0.63, 35.12], [1.01, 5.15, 35.11], [1.91, 8.74, 34.71], [4.34, 4.14, 34.65], [2.79, 2.07, 34.07], [0.33, 6.64, 34.12], [4.41, -0.0, 33.54], [1.85, 4.5, 33.53], [3.44, 3.55, 33.03], [1.06, 8.1, 33.13], [0.1, 2.58, 32.47], [2.6, 7.06, 32.69], [1.81, 0.48, 32.1], [4.05, 5.05, 32.09], [2.46, 3.01, 31.35], [0.26, 7.52, 31.53], [1.04, 1.76, 30.96], [3.55, 6.66, 31.03], [4.37, 1.08, 30.31], [4.4, 5.7, 29.74], [2.77, 8.03, 30.11]], "largest_force_eV_per_A": 0.041}, "notes_on_the_results": {"warnings": ["The slab of TeO₃ carries a field, by which its levels are put 0.38 eV higher at the interface than in its middle. The values are less sure for that.", "Alone, the slab of TeO₃ has states deep in its gap, as a face that isn't fully reconstructed does. Its bare levels, the dipole and the work may therefore be far from a real surface's, and so may the line-up where the crystals hardly bond.", "The joined cell has next to no gap in r²SCAN, so the offsets depend on how the states there are filled.", "The joined cell has rearranged, moving an atom of O in TeO₃ by 2.6 Å, and another search could end elsewhere.", "Alone, the slab of TeO₃ has rearranged, moving an atom of O by 1.8 Å. Its bare levels are that slab's, and the work is measured against it.", "The comparison with measurements was made on an earlier build than this pair's runs, and wasn't repeated on theirs.", "The comparison with measurements had no search of the whole zone, and took every spin–orbit shift from r²SCAN, so it doesn't test how the edges of NiWO₄ are found here."], "why_null": "Values of interface_dipole_eV that aren't known to be sound are left out."}, "run_times": ["structure search with the learned potential PET-MAD and D3 (168 atoms): 643 s on 16 vCPUs (AMD EPYC).", "r²SCAN+rVV10 potentials and edges of a bulk crystal in our DFT code, 2 runs (8 to 24 atoms): 7 to 18 s each on 16 vCPUs (AMD EPYC, Intel Xeon).", "HSE06 band edges of a bulk crystal in our DFT code (24 atoms): 15 s on 60 vCPUs (AMD EPYC).", "HSE06 band edges of a bulk crystal in our DFT code (8 atoms): 11 s on 16 vCPUs (AMD EPYC).", "r²SCAN+rVV10 relaxation of a slab in our DFT code, 3 runs (72 to 168 atoms): 349 to 1,979 s each on 16 vCPUs (AMD EPYC, Intel Xeon).", "r²SCAN+rVV10 single point of a slab in our DFT code, 3 runs (72 to 168 atoms): 58 to 795 s each on 16 vCPUs (AMD EPYC, Intel Xeon).", "structure search with the learned potential PET-MAD and D3 (168 atoms): 495 s on 16 vCPUs (Intel Xeon).", "r²SCAN+rVV10 single point of a slab, with spin, in our DFT code, 3 runs (96 to 168 atoms): 63 to 834 s each on 16 vCPUs (AMD EPYC, Intel Xeon).", "r²SCAN+rVV10 single point of a slab in our DFT code, 2 runs (72 atoms): 54 to 55 s each on 8 vCPUs (Intel Xeon).", "potentials and band edges of a bulk crystal in our DFT code, in r²SCAN+rVV10, 2 runs (8 to 24 atoms): 4 to 35 s each on 16 vCPUs (AMD EPYC, Intel Xeon).", "r²SCAN+rVV10 relaxation of a slab in our DFT code (168 atoms): 522 s on 32 vCPUs (AMD EPYC).", "r²SCAN+rVV10 relaxation of a slab in our DFT code (72 atoms): 669 s on 8 vCPUs (Intel Xeon).", "HSE06 band edges of NiWO₄, at listed points and over the zone, in our DFT code (24 atoms): 33 s on 16 vCPUs (AMD EPYC).", "HSE06 band edges of TeO₃, at listed points and over the zone, in our DFT code (8 atoms): 14 s on 16 vCPUs (AMD EPYC)."]}